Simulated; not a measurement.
{"material": "P6₃/mmc AuSn(10-10) on Fm-3m LaP(100)", "family": "metals on semiconductors and insulators", "design": {"substrate": "LaP", "film": "AuSn", "fit": 1}, "method": "One abrupt interface between two stoichiometric slabs in vacuum, at 0 K, with the film strained to the substrate. Indices are on the axes of each space group's standard setting. Each crystal was relaxed beforehand in r²SCAN+rVV10 in VASP. The learned potential PET-MAD ranked its faces and endings, and with D3 chose the arrangement, and but for magnetic metals and some other magnets set the film's thinning and inner displacements and each slab's far face, which DFT holds as they are. r²SCAN+rVV10 in our DFT code (PAW, 480 eV, dipole correction) relaxed up to 6 Å on each side of the interface, and the same atoms of each slab alone, for up to three pairs of endings. The values are those of the pair with the highest work of separation less the cost of its two cuts, which is the potential's less what the bare slabs gain in DFT. Band edges are those of the unstrained bulk crystals in HSE06, plus any spin–orbit shift from r²SCAN in VASP, lined up by the atoms' potentials in each slab's middle, and followed to the interface along any field there.", "check_against_measurements": {"summary": "The barriers were compared with published measurements on 249 pairs, whatever face was measured and with a pair's two barriers related by its measured gap, and were 0.45 eV off for electrons and 0.53 for holes (root mean square), with the largest misses on wide gaps. Their differences between two substrates under one metal beat predicting none, though for electrons only narrowly without the gaps of over 5 eV, but those between two metals on one substrate didn't: they were 0.44 eV off against 0.38, though 70% of those measured at 0.2 eV or more had the right sign. The works were compared with those of 62 pairs, mostly from liquid drops on ceramics or glass and then raised by 28% (the median by which the solid metals' calculated surface energies exceed their liquids' measured surface tensions), and were 0.76 J/m² too high on average, most of all on nitrides, SiC and diamond, and their differences were worse than predicting none (1.04 against 0.54 J/m²). The dipole is unchecked. Where two metals' barriers were calculated to differ by 0.65 eV or more, the measured difference was typically a third of that, so a ranking of metals is the calculation's, and may not hold in real contacts. The 25 electron barriers that were calculated at 0.6 eV or less, with 1.5 eV or more for holes, were 0.5 eV too low on average. About a fifth of the library was added after this comparison: most of its magnets, ordered alloys and semimetals, every crystal of over 24 atoms, and those with Pr, Nd or a noble gas. Eleven electron barriers with those metals, seven of them Cr's, were then 0.77 eV off, or 0.43 without Cr on BN, which was 2.2 eV too low. Three more were stopped unfinished.", "properties": {"electron barrier": {"bar": "missed, with an error in a change of substrate of 0.63 eV, against a bar of 0.40 and 1.31 for predicting no change", "least_change_taken_as_resolved": "0.65 eV"}, "hole barrier": {"bar": "missed, with an error in a change of substrate of 0.80 eV, against a bar of 0.40 and 1.71 for predicting no change", "least_change_taken_as_resolved": "0.8 eV"}}, "failed": {"a barrier's change between two metals on one substrate": "an error of 0.44 eV, against a bar of 0.40 and 0.38 for predicting no change", "work of separation": "an error in a change of 1.04 J/m², against a bar of 0.45 and 0.54 for predicting no change"}}, "known_limit": "Against measurements of liquid metals on crystals with a gap, this method's works of separation did worse than predicting no change. They are those of ideal, clean faces, and can be many times the measured ones, above all on diamond, SiC and nitrides. Our DFT code often warns that a k-mesh, which is shifted off Γ, lacks the crystal's symmetry. For 107 bulk crystals with that warning, the HSE06 gaps were within 0.1 eV of VASP's. Its effect on the slabs is untested.", "warnings": ["Nothing tests how far the two crystals would react in time, or whether this interface could be grown. Other faces, endings or oxygen contents can give very different values."], "caution": "Some of these results are doubtful; see the notes after them.", "substrate": {"formula": "LaP", "space_group": "Fm-3m", "lattice_lengths_A": [6.05, 6.05, 6.05], "face": "(100)", "cells_in_the_ending": 1, "outer_planes_before_relaxing": "LaP, LaP at 3.0 Å", "on_the_relaxed_bare_face": "each element's outermost atom lies at a depth of 0.0 Å for P and 0.0 Å for La", "hse06_gap_eV": 0.07, "r2scan_rvv10_gap_without_spin_orbit_coupling_eV": 0.05, "spin_orbit_coupling_included": true, "bare_ionisation_energy_eV": 3.97, "bare_electron_affinity_eV": 3.9}, "film": {"formula": "AuSn", "space_group": "P6_3/mmc", "lattice_lengths_A": [4.334, 4.334, 5.586], "face": "(10-10)", "cells_in_the_ending": 1, "outer_planes_before_relaxing": "Sn, Au₂ at 1.3 Å, Sn at 2.5 Å", "on_the_relaxed_bare_face": "each element's outermost atom lies at a depth of 0.0 Å for Sn and 1.2 Å for Au", "note": "The lattice lengths are the unstrained crystal's, and the bare levels the strained film's.", "bare_work_function_eV": 4.42}, "fit": "3 cells of AuSn(10-10) on 4 of LaP(100), with [1-210] along [011], in 73.2 Å² and 112 atoms; the film is strained by +2.1% and −1.3% in the plane and −0.3% along its normal", "values": {"electron_barrier_eV": -0.38, "hole_barrier_eV": 0.45, "work_of_separation_J_per_m2": 1.14, "shortest_distance_across_A": 2.51, "interface_dipole_eV": 0.9}, "standard_errors": {"electron_barrier_eV": 0.38, "hole_barrier_eV": 0.38, "interface_dipole_eV": 0.38}, "definitions": {"electron_barrier_eV": "The substrate's conduction edge less the Fermi level.", "hole_barrier_eV": "The Fermi level less the substrate's valence edge.", "work_of_separation_J_per_m2": "The energy to part the interface into two relaxed slabs, with the film still strained.", "shortest_distance_across_A": "The shortest distance between an atom of the substrate and one of the film.", "interface_dipole_eV": "How far joining raises the film's levels against the substrate's, from where a common vacuum level puts them.", "standard_errors": "Rough allowances for tied endings, a field in a slab, charge in r²SCAN's bands or a semimetal's gap on the k-mesh. They aren't statistical, and leave out the method's own error."}, "search": ["the learned potential PET-MAD, with D3's dispersion, relaxed 32 placings, and has a work of separation of 1.30 J/m² for this one", "LaP ends, before relaxing and in one cell of its face, in LaP, LaP at 3.0 Å", "AuSn ends, before relaxing and in one cell of its face, in Sn, Au₂ at 1.3 Å, Sn at 2.5 Å"], "other_endings": [], "bonding": "shortest distance across 2.51 Å (Sn–P, the film's atom first); contacts within 1.17 times their covalent radii and 0.7 Å of both atoms' shortest: Sn–P 4.1 per nm² at 2.51–2.66 Å, Au–La 8.2 per nm² at 3.35–3.97 Å", "structure": {"cell_A": [[4.278, 0.0, 0.0], [0.0, 17.111, 0.0], [0.0, 0.0, 50.4]], "symbols": "La P La P La P La P La P La P La P La P La P La P La P La P La P La P La P La P La P La P La P La P La P La P La P La P La P La P La P La P La P La P La P La P Sn Au Au Sn Sn Au Au Sn Sn Au Au Sn Sn Au Au Sn Sn Au Au Sn Sn Au Au Sn Sn Au Au Sn Sn Au Au Sn Sn Au Au Sn Sn Au Au Sn Sn Au Au Sn Sn Au Au Sn", "substrate_atoms": 64, "positions_from_the_learned_potential_A": [[2.14, 2.15, 6.92], [4.28, 0.01, 6.87], [0.0, 0.01, 9.87], [2.13, 2.14, 9.84], [2.14, 2.14, 12.85], [0.0, 0.0, 12.85], [0.0, 0.0, 15.87], [2.14, 2.14, 15.87], [2.14, 2.14, 18.9], [0.0, 0.0, 18.9], [0.0, 0.0, 21.92], [2.14, 2.14, 21.92], [2.14, 2.13, 24.86], [4.28, 17.09, 24.9], [0.01, 0.11, 27.83], [2.14, 2.13, 27.78], [2.14, 6.43, 6.92], [4.28, 4.29, 6.87], [0.0, 4.29, 9.87], [2.13, 6.42, 9.84], [2.14, 6.42, 12.85], [0.0, 4.28, 12.85], [0.0, 4.28, 15.87], [2.14, 6.42, 15.87], [2.14, 6.42, 18.9], [0.0, 4.28, 18.9], [0.0, 4.28, 21.92], [2.14, 6.42, 21.92], [2.14, 6.41, 24.9], [4.27, 4.29, 24.9], [0.0, 4.15, 27.82], [2.14, 6.37, 27.89], [2.14, 10.71, 6.92], [4.28, 8.56, 6.87], [0.0, 8.56, 9.87], [2.13, 10.7, 9.84], [2.14, 10.69, 12.85], [4.28, 8.56, 12.85], [4.28, 8.56, 15.87], [2.14, 10.69, 15.87], [2.14, 10.69, 18.9], [4.28, 8.56, 18.9], [4.28, 8.56, 21.92], [2.14, 10.69, 21.92], [2.14, 10.69, 24.89], [4.27, 8.54, 25.03], [0.0, 8.47, 28.04], [2.14, 10.69, 27.77], [2.14, 14.98, 6.92], [4.28, 12.84, 6.87], [0.0, 12.84, 9.87], [2.13, 14.98, 9.84], [2.14, 14.97, 12.85], [0.0, 12.83, 12.85], [0.0, 12.83, 15.87], [2.14, 14.97, 15.87], [2.14, 14.97, 18.9], [0.0, 12.83, 18.9], [0.0, 12.83, 21.92], [2.14, 14.97, 21.92], [2.14, 14.97, 24.9], [4.27, 12.84, 25.03], [0.0, 12.9, 28.04], [2.14, 15.01, 27.89], [0.03, 7.84, 43.53], [2.17, 9.28, 42.37], [2.17, 6.4, 42.37], [0.03, 4.99, 41.25], [2.13, 7.84, 39.91], [4.27, 9.27, 38.74], [4.27, 6.42, 38.74], [2.13, 4.99, 37.48], [4.27, 7.84, 36.25], [2.13, 9.26, 35.03], [2.13, 6.4, 35.04], [4.27, 4.96, 33.81], [2.14, 7.86, 32.57], [4.28, 9.23, 31.28], [4.28, 6.47, 31.43], [2.14, 5.19, 30.29], [0.03, 2.14, 43.53], [2.17, 3.57, 42.37], [2.17, 0.7, 42.37], [0.03, 16.4, 41.25], [2.13, 2.14, 39.91], [4.27, 3.56, 38.74], [4.27, 0.71, 38.74], [2.13, 16.4, 37.48], [4.27, 2.14, 36.25], [2.13, 3.55, 34.98], [2.13, 0.72, 34.98], [4.27, 16.43, 33.82], [2.13, 2.13, 32.47], [4.27, 3.52, 31.18], [4.27, 0.74, 31.18], [2.14, 16.18, 30.29], [0.03, 13.54, 43.53], [2.17, 14.98, 42.37], [2.17, 12.1, 42.37], [0.03, 10.69, 41.25], [2.13, 13.55, 39.91], [4.27, 14.97, 38.74], [4.27, 12.12, 38.74], [2.13, 10.69, 37.48], [4.27, 13.54, 36.25], [2.13, 14.98, 35.03], [2.13, 12.12, 35.04], [4.27, 10.69, 33.84], [2.14, 13.52, 32.57], [0.0, 14.91, 31.44], [0.0, 12.14, 31.29], [2.14, 10.69, 30.3]], "relaxed_positions_A": [[2.14, 2.15, 6.92], [4.28, 0.01, 6.87], [0.0, 0.01, 9.87], [2.13, 2.14, 9.84], [2.14, 2.14, 12.85], [0.0, 0.0, 12.85], [0.0, 0.0, 15.87], [2.14, 2.14, 15.87], [2.14, 2.14, 18.9], [0.0, 0.0, 18.9], [0.0, 0.0, 21.92], [2.14, 2.14, 21.92], [2.14, 2.14, 24.86], [4.28, 17.1, 24.91], [-0.0, 0.12, 27.85], [2.14, 2.14, 27.77], [2.14, 6.43, 6.92], [4.28, 4.29, 6.87], [0.0, 4.29, 9.87], [2.13, 6.42, 9.84], [2.14, 6.42, 12.85], [0.0, 4.28, 12.85], [0.0, 4.28, 15.87], [2.14, 6.42, 15.87], [2.14, 6.42, 18.9], [0.0, 4.28, 18.9], [0.0, 4.28, 21.92], [2.14, 6.42, 21.92], [2.14, 6.41, 24.92], [4.28, 4.29, 24.91], [-0.0, 4.16, 27.85], [2.14, 6.37, 27.91], [2.14, 10.71, 6.92], [4.28, 8.56, 6.87], [0.0, 8.56, 9.87], [2.13, 10.7, 9.84], [2.14, 10.69, 12.85], [4.28, 8.56, 12.85], [4.28, 8.56, 15.87], [2.14, 10.69, 15.87], [2.14, 10.69, 18.9], [4.28, 8.56, 18.9], [4.28, 8.56, 21.92], [2.14, 10.69, 21.92], [2.14, 10.69, 24.92], [4.28, 8.55, 25.02], [-0.0, 8.48, 28.06], [2.14, 10.69, 27.81], [2.14, 14.98, 6.92], [4.28, 12.84, 6.87], [0.0, 12.84, 9.87], [2.13, 14.98, 9.84], [2.14, 14.97, 12.85], [0.0, 12.83, 12.85], [0.0, 12.83, 15.87], [2.14, 14.97, 15.87], [2.14, 14.97, 18.9], [0.0, 12.83, 18.9], [0.0, 12.83, 21.92], [2.14, 14.97, 21.92], [2.14, 14.97, 24.92], [4.28, 12.84, 25.02], [-0.0, 12.9, 28.06], [2.14, 15.01, 27.91], [0.03, 7.84, 43.57], [2.17, 9.27, 42.42], [2.17, 6.4, 42.41], [0.03, 4.99, 41.29], [2.13, 7.84, 39.95], [4.27, 9.26, 38.78], [4.27, 6.41, 38.78], [2.13, 4.99, 37.52], [4.27, 7.84, 36.29], [2.13, 9.25, 35.07], [2.13, 6.4, 35.06], [4.27, 4.95, 33.85], [2.14, 7.86, 32.59], [4.28, 9.24, 31.32], [4.28, 6.47, 31.48], [2.14, 5.21, 30.31], [0.03, 2.13, 43.57], [2.17, 3.57, 42.42], [2.17, 0.69, 42.41], [0.03, 16.39, 41.29], [2.13, 2.13, 39.95], [4.27, 3.56, 38.78], [4.27, 0.71, 38.78], [2.13, 16.39, 37.52], [4.27, 2.13, 36.29], [2.13, 3.54, 35.0], [2.13, 0.73, 35.01], [4.27, 16.43, 33.85], [2.14, 2.13, 32.48], [4.27, 3.54, 31.23], [4.27, 0.72, 31.24], [2.14, 16.17, 30.31], [0.03, 13.54, 43.57], [2.17, 14.98, 42.42], [2.17, 12.1, 42.41], [0.03, 10.69, 41.29], [2.13, 13.54, 39.95], [4.27, 14.97, 38.78], [4.27, 12.12, 38.78], [2.13, 10.69, 37.52], [4.27, 13.54, 36.29], [2.13, 14.98, 35.06], [2.13, 12.13, 35.07], [4.27, 10.69, 33.88], [2.14, 13.52, 32.59], [-0.0, 14.91, 31.48], [-0.0, 12.14, 31.33], [2.14, 10.69, 30.32]], "largest_force_eV_per_A": 0.042}, "notes_on_the_results": {"warnings": ["r²SCAN all but closes LaP's gap, so its edges are less sure.", "The Fermi level has reached r²SCAN's own conduction band, whose carriers hold it back, so the barriers are less sure. The edges are read just behind the relaxed atoms.", "A negative barrier's size isn't reliable, since the edges were corrected after the charge had settled, and the k-mesh misses the band's extremum. It means that there is little or no barrier, and that the other is about the gap."]}, "run_times": ["structure search with the learned potential PET-MAD and D3 (112 atoms): 169 s on 16 vCPUs (AMD EPYC).", "r²SCAN+rVV10 potentials and edges of a bulk crystal in our DFT code (2 atoms): 5 s on 16 vCPUs (AMD EPYC).", "HSE06 band edges of a bulk crystal in our DFT code (2 atoms): 6 s on 16 vCPUs (AMD EPYC).", "r²SCAN+rVV10 relaxation of a slab in our DFT code, 3 runs (48 to 112 atoms): 59 to 996 s each on 16 vCPUs (AMD EPYC, Intel Xeon).", "r²SCAN+rVV10 single point of a slab in our DFT code, 3 runs (48 to 112 atoms): 47 to 1,017 s each on 16 vCPUs (Intel Xeon)."]}